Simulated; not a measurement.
{"property": "the binding of an adsorbed atom to a step, and its effect on the step's energy", "crystal": "TiN, in the rock salt structure", "terrace": "(100)", "step": "the step along [010]", "guest": "C", "series": ["Adsorbed atoms at the step along [010] on TiN(100), by the guest", "C adsorbed at steps, by the surface and its step"], "method": "Plane-wave PAW DFT in VASP 6.6.1, in r²SCAN+rVV10, PBEsol and RPBE, with the datasets C, N and Ti_pv (made for PBE), a cutoff of 500 eV and 0.3 eV of first-order Methfessel–Paxton smearing, from which the energies are extrapolated to none. In rVV10, b is 11.95. PBEsol relaxed the atoms, keeping their symmetry, until no force passed 0.020 eV/Å, with rough real-space projectors and 12 k-points in the whole zone. Each method's energy is a single point on that structure, stretched to the method's own bulk lattice, on 20 k-points in PBEsol and as dense a mesh in the others. The runs have no spin. There is no spin–orbit, zero-point or thermal term. No reconstruction was tried, though some real faces and edges have one. The slab is a (501) vicinal face of 100 atoms, about 5 layers thick with its lowest 48 atoms held, whose terraces are 10.5 Å wide. It has one guest in each 8.4 Å along the steps. All sites share that cell and k-mesh, and the single points have a dipole correction.", "definitions": "The guest was relaxed from 5 hollow, bridge and top sites in the terrace's middle, and from 14 at the step: the hollows beside its edge or its foot, which is the lower terrace's first bare row, and the edge's bridges and tops, with the bridges between edge and foot. Hollows include the threefold ones beside each N atom. Of those starts, 8 were stopped after at most 15 steps, while still moving and over 0.5 eV above the lowest at the same place. Starts that ended alike are listed once, and one that slid to a repeat of a terrace's site nearer to a step is left out, though it can lie lower. Up to three sites at each place, within 0.15 eV of its lowest, then had each method's single point. No vibrations were calculated, so some sites may be saddles. Sites under the surface, at kinks or in place of a host's atom weren't tried, and may lie lower. The binding is the lowest energy in the terrace's middle less the lowest at the step, so a positive one means that the guest gathers at steps. The ratio of occupancies is the Boltzmann factor of that alone, for dilute guests in equilibrium. The change in the step's energy is for moving one guest from the terraces to each 8.4 Å of step. Distances are PBEsol's, with the edge and the terrace's plane taken at the unrelaxed sites, and neighbours' coordinates are along the step, across it towards the lower terrace, and up from the terrace. A change in the work function is from the clean slab's, is converged only to about 0.04 eV, and is left out where a run's density hadn't settled enough for that.", "known_errors": "This method missed our check against 30 observations of whether a guest gathers at steps, which asked it to beat always guessing steps. The sign of r²SCAN+rVV10's binding was right in 27 of the 29 that it was run on, and PBEsol's and RPBE's in 28 of 30, exactly as many as by that guess. Every wrong sign was that of a binding within about 0.06 eV of zero, and r²SCAN+rVV10's for Fe in Pt compared unlike magnetic states. The test is weak: only two of the observed guests stay on terraces, several were seen as rows and not as single atoms, and it doesn't test the binding's size. Those counts are for our usual k-mesh. On a denser one, r²SCAN+rVV10's binding of S on Cu(100) goes from just under zero to 0.02 eV, which makes that sign wrong too. The cell's size is the largest numerical error that we found. In PBEsol tests of guests on Cu, Mo and Ru, terraces about 1.5 times as wide moved the binding by 0.01 to 0.12 eV, which is 5 to 40% of those over 0.1 eV. From five to seven layers, that of Cu in Mo ranged from 0.30 to 0.35 eV. From five to eight, that of In in Cu fell from 0.13 to 0.09 eV, though on a denser k-mesh only from 0.11 to 0.10. Denser meshes moved four guests' bindings by at most 0.02 eV (17%), but that of S on a thinner slab of Cu(100) from 0.03 to 0.06 eV. For 40 guests on Cu and Ag that we chose for their sensitivity to the mesh, one 1.4 times as dense each way as our usual one moved the bindings by a median of 0.03 eV and by at most 0.05 eV, and those over 0.1 eV by 4 to 30%. On Al, a mesh 1.7 times as dense each way as our usual one moved them by up to 0.05 eV, which took that of Ag from 0.25 to 0.20 eV (20%). Relaxing in each method moved those of In and O on Cu, which have no spin, by under 0.01 eV (5%). In r²SCAN+rVV10 it lowered that of Mo in Cu, whose moment differs between methods, by 0.03 eV (19%). Randomly moved starts found no lower site in four cases.", "binding_to_the_step_eV": {"r²SCAN+rVV10": 1.1, "PBEsol": 1.23, "RPBE": 1.49}, "agreement": "The methods agree on its sign, and their range is 30% of their mean.", "lowest_at_the_step": {"r²SCAN+rVV10": "site 4", "PBEsol": "site 4", "RPBE": "site 4"}, "check_of_the_k_mesh": "On the relaxations' mesh, which is about 1.5 times as coarse each way, PBEsol's binding changes by +39 meV (3%), and its energies relative to the terrace by up to 39 meV. The values' own mesh usually errs by much less.", "log10_of_the_ratio_of_the_best_step_site's_occupancy_to_the_best_terrace_site's": {"25 °C": {"r²SCAN+rVV10": 18.7, "PBEsol": 20.7, "RPBE": 25.1}, "200 °C": {"r²SCAN+rVV10": 11.8, "PBEsol": 13.1, "RPBE": 15.8}, "400 °C": {"r²SCAN+rVV10": 8.3, "PBEsol": 9.2, "RPBE": 11.1}}, "change_in_the_step's_energy_at_this_coverage_meV_per_ang": {"r²SCAN+rVV10": -130, "PBEsol": -146, "RPBE": -173}, "clean_step_energy_from_thicker_slabs_meV_per_ang": {"r²SCAN+rVV10": 243, "PBEsol": 236, "RPBE": 182}, "sites": [{"site": 1, "place": "on the terrace", "nearest_atoms": "1 N of the terrace at 1.32 Å", "above_the_terrace's_plane_ang": 1.15, "energy_relative_to_the_lowest_on_the_terrace_eV": {"r²SCAN+rVV10": 0.0, "PBEsol": 0.0, "RPBE": 0.0}, "change_in_the_work_function_eV": {"PBEsol": 0.51}, "neighbours_from_the_guest_ang": ["N -0.01 0.01 -1.32", "Ti -0.01 -2.08 -1.20", "Ti -0.01 2.13 -1.23", "Ti 2.16 0.00 -1.22", "Ti -2.18 0.01 -1.22", "N 2.10 -2.05 -1.11", "N -2.12 -2.05 -1.11", "N 2.10 2.07 -1.12", "N -2.12 2.07 -1.11", "Ti -0.01 0.00 -3.25"]}, {"site": 2, "place": "on the terrace", "nearest_atoms": "1 N of the terrace at 1.32 Å", "above_the_terrace's_plane_ang": 1.12, "energy_relative_to_the_lowest_on_the_terrace_eV": {"r²SCAN+rVV10": 0.01, "PBEsol": 0.02, "RPBE": 0.0}, "change_in_the_work_function_eV": {"PBEsol": 0.6}}, {"site": 3, "place": "on the terrace", "nearest_atoms": "1 N of the terrace at 1.32 Å and 1 Ti of the terrace at 2.39 Å", "above_the_terrace's_plane_ang": 1.12, "energy_relative_to_the_lowest_on_the_terrace_eV": {"r²SCAN+rVV10": 0.01, "PBEsol": 0.02, "RPBE": 0.0}, "change_in_the_work_function_eV": {"PBEsol": 0.6}}, {"site": 4, "place": "at the step", "nearest_atoms": "1 N of the edge at 1.25 Å and 1 Ti of the edge at 2.13 Å", "beyond_the_edge_ang": 0.17, "above_the_edge_ang": 0.49, "energy_relative_to_the_lowest_on_the_terrace_eV": {"r²SCAN+rVV10": -1.1, "PBEsol": -1.23, "RPBE": -1.49}, "neighbours_from_the_guest_ang": ["N 1.01 0.50 0.55", "Ti -2.01 -0.44 -0.55", "Ti 0.19 -2.41 -0.62", "Ti 2.43 -0.40 -0.50", "Ti 0.19 -0.05 -2.58", "N -1.91 -2.37 -0.45", "N -1.92 -0.15 -2.53", "N 0.20 1.99 -2.56"]}, {"site": 5, "place": "at the step", "nearest_atoms": "1 N of the edge at 1.29 Å and 1 Ti of the terrace at 2.27 Å", "beyond_the_edge_ang": -0.34, "above_the_edge_ang": 1.2, "energy_above_this_place's_lowest_in_the_relaxations_eV": {"PBEsol": 0.68}}, {"site": 6, "place": "at the step", "nearest_atoms": "1 N of the edge at 1.27 Å", "beyond_the_edge_ang": 1.01, "above_the_edge_ang": 0.32, "energy_above_this_place's_lowest_in_the_relaxations_eV": {"PBEsol": 0.79}}, {"site": 7, "place": "at the step", "nearest_atoms": "1 Ti of the edge at 1.89 Å and 1 Ti of the foot at 1.90 Å", "beyond_the_edge_ang": 1.88, "above_the_edge_ang": 0.07, "energy_above_this_place's_lowest_in_the_relaxations_eV": {"PBEsol": 1.96}}], "clean_slab_in_PBEsol": {"work_function_eV": 2.97}, "bulk_lattices_ang": {"r²SCAN+rVV10": {"a": 4.235}, "PBEsol": {"a": 4.211}, "RPBE": {"a": 4.28}}, "doubts": ["Some of these results are doubtful; see the notes after them."], "notes_on_the_results": {"doubts": ["The single points leave forces of up to 0.62 eV/Å in r²SCAN+rVV10 and 0.87 eV/Å in RPBE, so relaxing further in those methods would change the energy more than usual.", "With the guest at its lowest site at the step, one of the host's atoms moves by 1.5 Å, so the surface is rearranging there, and a wider search might find a lower structure."]}, "run_times": ["r²SCAN+rVV10 fit of a bulk lattice, in VASP (2 atoms): 189 s on 16 vCPUs (AMD EPYC).", "PBEsol fit of a bulk lattice, in VASP (2 atoms): 48 s on 16 vCPUs (AMD EPYC).", "RPBE fit of a bulk lattice, in VASP (2 atoms): 60 s on 16 vCPUs (AMD EPYC).", "PBEsol relaxation of a slab, in VASP, 12 runs (50 to 101 atoms): 780 to 6,995 s each on 32 vCPUs (AMD EPYC, Intel Xeon).", "PBEsol relaxation of a slab, in VASP, which ended unfinished, 24 runs (101 atoms): 2,260 to 7,598 s each on 32 vCPUs (AMD EPYC, Intel Xeon).", "PBEsol single point of a slab, in VASP, 5 runs (100 to 101 atoms): 1,415 to 2,139 s each on 32 vCPUs (AMD EPYC, Intel Xeon).", "r²SCAN+rVV10 single point of a slab, in VASP, 4 runs (101 atoms): 2,398 to 4,017 s each on 32 vCPUs (AMD EPYC, Intel Xeon).", "RPBE single point of a slab, in VASP, 4 runs (101 atoms): 1,854 to 2,623 s each on 32 vCPUs (AMD EPYC)."]}